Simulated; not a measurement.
{"formula": "Hf3Rh4Ge2Si2", "space_group": "Immm", "property": "orbital make-up of the electronic states", "method": {"name": "r²SCAN, with Löwdin's projections of the states", "program": "our DFT code", "known_error": "In our tests on 61 crystals, our DFT code and VASP agreed within 0.05 eV on a centre and 1 point on a share nine times in ten, but another choice of orbitals often changes a share by 10 to 60% of itself, and typically moves a centre by 0.1 eV, or by 0.3 for an early metal's d and 0.7 for a metal's p."}, "notes": ["Our DFT code projects the states on free atoms' orbitals, made orthogonal by Löwdin's method, and our own script averages over energy, so counts and shares are approximate.", "A shell's centre is the mean energy of the middle 80% of its filled states, over all its element's atoms, and its marks are the means around their 10% and 90% points. Its count includes its share of the bonds, so a formally empty shell has one too.", "Energies are from the Fermi level, and states are counted down to −12 eV, or −17 for Hf 5d, Ge 4s, Ge 4p and Si 3p. A shell may have gaps between its marks, so its centre is a mean and needn't be a level. Weight in a distant band can pull a mark far out, and the centre too.", "Densities of states are of both spins, and are converged to about 5%, except beside narrow peaks and in dips. Those at the Fermi level are averaged over about 0.1 eV, so beside a steep edge they take in its tail.", "The rest of the states lies in shells that aren't named, such as most elements' outer s, or in no orbital, as between the atoms. Most metals' empty p shells aren't projected on, so their neighbours' counts and shares take in part of that weight.", "These states are calculated without spin–orbit coupling, which would split Hf 5d."], "values": {"filled_shells": {"Hf 5d": {"electrons_per_atom": 3.0, "centre_eV": -2.87, "lower_mark_eV": -7.5, "upper_mark_eV": -0.6}, "Rh 4d": {"electrons_per_atom": 8.3, "centre_eV": -3.23, "lower_mark_eV": -5.5, "upper_mark_eV": -1.2}, "Ge 4s": {"electrons_per_atom": 1.3, "centre_eV": -9.57, "lower_mark_eV": -11.3, "upper_mark_eV": -5.3}, "Ge 4p": {"electrons_per_atom": 3.0, "centre_eV": -3.68, "lower_mark_eV": -6.6, "upper_mark_eV": -1.0}, "Si 3p": {"electrons_per_atom": 2.8, "centre_eV": -4.3, "lower_mark_eV": -6.2, "upper_mark_eV": -1.1}}, "states_at_the_fermi_level_per_eV_per_atom": 0.43, "mean_states_per_eV_per_atom_in_ranges_from_the_fermi_level": {"−1.5 to 0 eV": 0.61, "−0.3 to 0 eV": 0.44, "0 to 0.3 eV": 0.4, "0 to 1.5 eV": 0.39}, "shares_at_the_fermi_level_percent": {"Rh 4d": 39, "Hf 5d": 34, "Ge 4p": 10, "Si 3p": 10, "the rest": 6}, "states_at_the_fermi_level_per_eV_per_atom_of_its_element": {"Hf 5d": 0.54, "Rh 4d": 0.46, "Ge 4s": 0.012, "Ge 4p": 0.24, "Si 3p": 0.23}}, "structure": {"cell": {"a": 3.816, "b": 6.871, "c": 13.207}, "sites": [["Hf", "2a", 0, 0, 0], ["Hf", "4j", 0.5, 0, 0.3742], ["Rh", "8l", 0, 0.2975, 0.3238], ["Ge", "4h", 0, 0.196, 0.5], ["Si", "4i", 0, 0, 0.2167]], "relaxed_in": "r²SCAN", "starting_structure": "a guess, made by putting other elements into another crystal's structure, and relaxing or resizing it with learned potentials"}, "ground_state": {"method": "r²SCAN", "program": "our DFT code", "energy_above_hull_meV_per_atom": 4, "magnetic_order": "none"}, "notes_on_the_results": {"notes": ["Within 1.5 eV of the Fermi level the density of states, per eV and atom and averaged over about 0.1 eV, is highest (1.02) at −1.25 eV. Within 1.5 eV of the Fermi level it is lowest (0.24) at +1.05 eV."]}, "run_times": {"this_property": ["Our DFT code, r²SCAN single point with density of states (11 atoms, 10×10×10 k-mesh, 18×18×18 k-mesh for the density of states): 82 s on 16 vCPUs (AMD EPYC)."]}}